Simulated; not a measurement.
{"formula": "MgSe2O7", "space_group": "P-1", "property": "elastic stiffness", "method": {"name": "r²SCAN, from the stresses under strains of about 1% with the atoms relaxed, at 0 K", "program": "dft", "known_error": "In our tests of r²SCAN on semiconductors and insulators without moments, the bulk modulus was typically 6% from the measured one (167 crystals), and the shear modulus 4%, mostly too high (57)."}, "notes": ["The constants are the independent ones, in Voigt's notation, with x along a and y in the plane of a and b.", "The first three moduli are a polycrystal's, as Hill's means of Reuss's and Voigt's bounds, and they give the sound speeds and the Debye temperature. The hydrostatic bulk modulus is a single crystal's, in the limit of zero pressure. The minimum conductivity is Cahill's estimate of what vibrations alone would carry in the same solid fully disordered, at high temperature, and isn't the crystal's.", "An elastically stable crystal can still have unstable vibrations.", "The remaining notes are on the crystal's structure and ground state.", "The gap in r²SCAN is typically 20 to 30% too narrow, by our tests."], "caution": "Some of these results are doubtful; see the notes after them.", "structure": {"cell": {"a": 5.083, "b": 7.371, "c": 8.407, "alpha": 92.03, "beta": 93.56, "gamma": 106.75}, "sites": [["Mg", "1a", 0, 0, 0], ["Mg", "1h", 0.5, 0.5, 0.5], ["Se", "2i", 0.0346, 0.6481, 0.2687], ["Se", "2i", 0.3753, 0.7555, 0.8112], ["O", "2i", 0.1179, 0.8316, 0.1636], ["O", "2i", 0.1318, 0.3302, 0.5775], ["O", "2i", 0.1567, 0.876, 0.8171], ["O", "2i", 0.2, 0.5211, 0.8691], ["O", "2i", 0.2925, 0.5649, 0.3031], ["O", "2i", 0.3801, 0.193, 0.0484], ["O", "2i", 0.4604, 0.7313, 0.6313]], "relaxed_in": "r²SCAN", "starting_structure": "a guess, made by putting other elements into another crystal's structure, and relaxing or resizing it with learned potentials"}, "values": {"bulk_modulus_GPa": 28.7, "shear_modulus_GPa": 17.5, "young_modulus_GPa": 43.6, "poisson_ratio": 0.25, "elastically_stable": true, "elastic_constants_GPa": {"C11": 77.9, "C12": 18.8, "C13": 19.3, "C22": 52.5, "C23": 26.2, "C33": 45.0, "C44": 22.9, "C55": 26.0, "C66": 16.1, "C14": 0.9, "C15": 1.3, "C16": -12.7, "C24": -0.4, "C25": 2.8, "C26": -12.2, "C34": -2.4, "C35": -4.9, "C36": -10.8, "C45": -11.0, "C46": -4.0, "C56": 3.4}, "density_g_per_cm3": 3.25, "hydrostatic_bulk_modulus_GPa": 23.7, "bulk_modulus_bounds_GPa": [23.7, 33.8], "shear_modulus_bounds_GPa": [14.5, 20.4], "universal_anisotropy_index": 2.5, "bulk_over_shear_modulus": 1.64, "young_moduli_along_x_y_z_GPa": [63.6, 32.6, 26.7], "linear_compressibilities_along_x_y_z_per_TPa": [10.2, 14.1, 17.9], "longitudinal_sound_speed_km_per_s": 4.0, "transverse_sound_speed_km_per_s": 2.32, "mean_sound_speed_km_per_s": 2.57, "debye_temperature_K": 310, "minimum_lattice_thermal_conductivity_W_per_m_K": 0.79}, "ground_state": {"method": "r²SCAN", "program": "dft", "energy_above_hull_meV_per_atom": 17, "magnetic_order": "none"}, "notes_on_the_results": {"notes": ["The crystal is so anisotropic that its polycrystal's moduli are only a rough guide."]}, "run_times": {"this_property": ["r²SCAN relaxation in a fixed cell for the elastic constants, 13 runs (20 atoms, 72 k-points): from 16 s (4 steps) to 39 s (6 steps) on 16 vCPUs (AMD EPYC), summing to 6.0 min."]}}